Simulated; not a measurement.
{"material": "Fm-3m NiSi₂(110) on Fm-3m LiBr(100)", "family": "metals on semiconductors and insulators", "design": {"substrate": "LiBr", "film": "NiSi2", "fit": 1}, "method": "One abrupt interface between two stoichiometric slabs in vacuum, at 0 K, with the film strained to the substrate. Indices are on the axes of each space group's standard setting. Each crystal was relaxed beforehand in r²SCAN+rVV10 in VASP. The learned potential PET-MAD ranked its faces and endings, and with D3 chose the arrangement, and but for magnetic metals and some other magnets set the film's thinning and inner displacements and each slab's far face, which DFT holds as they are. r²SCAN+rVV10 in our DFT code (PAW, 480 eV, dipole correction) relaxed up to 6 Å on each side of the interface, and the same atoms of each slab alone, for up to three pairs of endings. The values are those of the pair with the highest work of separation less the cost of its two cuts, which is the potential's less what the bare slabs gain in DFT. Band edges are those of the unstrained bulk crystals in HSE06, plus any spin–orbit shift from r²SCAN in VASP, lined up by the atoms' potentials in each slab's middle, and followed to the interface along any field there.", "check_against_measurements": {"summary": "The barriers were compared with published measurements on 249 pairs, whatever face was measured and with a pair's two barriers related by its measured gap, and were 0.45 eV off for electrons and 0.53 for holes (root mean square), with the largest misses on wide gaps. Their differences between two substrates under one metal beat predicting none, though for electrons only narrowly without the gaps of over 5 eV, but those between two metals on one substrate didn't: they were 0.44 eV off against 0.38, though 70% of those measured at 0.2 eV or more had the right sign. The works were compared with those of 62 pairs, mostly from liquid drops on ceramics or glass and then raised by 28% (the median by which the solid metals' calculated surface energies exceed their liquids' measured surface tensions), and were 0.76 J/m² too high on average, most of all on nitrides, SiC and diamond, and their differences were worse than predicting none (1.04 against 0.54 J/m²). The dipole is unchecked. Where two metals' barriers were calculated to differ by 0.65 eV or more, the measured difference was typically a third of that, so a ranking of metals is the calculation's, and may not hold in real contacts. The 25 electron barriers that were calculated at 0.6 eV or less, with 1.5 eV or more for holes, were 0.5 eV too low on average. About a fifth of the library was added after this comparison: most of its magnets, ordered alloys and semimetals, every crystal of over 24 atoms, and those with Pr, Nd or a noble gas. Eleven electron barriers with those metals, seven of them Cr's, were then 0.77 eV off, or 0.43 without Cr on BN, which was 2.2 eV too low. Three more were stopped unfinished.", "properties": {"electron barrier": {"bar": "missed, with an error in a change of substrate of 0.63 eV, against a bar of 0.40 and 1.31 for predicting no change", "least_change_taken_as_resolved": "0.65 eV"}, "hole barrier": {"bar": "missed, with an error in a change of substrate of 0.80 eV, against a bar of 0.40 and 1.71 for predicting no change", "least_change_taken_as_resolved": "0.8 eV"}}, "failed": {"a barrier's change between two metals on one substrate": "an error of 0.44 eV, against a bar of 0.40 and 0.38 for predicting no change", "work of separation": "an error in a change of 1.04 J/m², against a bar of 0.45 and 0.54 for predicting no change"}}, "known_limit": "Against measurements of liquid metals on crystals with a gap, this method's works of separation did worse than predicting no change. They are those of ideal, clean faces, and can be many times the measured ones, above all on diamond, SiC and nitrides. Our DFT code often warns that a k-mesh, which is shifted off Γ, lacks the crystal's symmetry. For 107 bulk crystals with that warning, the HSE06 gaps were within 0.1 eV of VASP's. Its effect on the slabs is untested.", "warnings": ["Nothing tests how far the two crystals would react in time, or whether this interface could be grown. Other faces, endings or oxygen contents can give very different values."], "substrate": {"formula": "LiBr", "space_group": "Fm-3m", "lattice_lengths_A": [5.442, 5.442, 5.442], "face": "(100)", "cells_in_the_ending": 1, "outer_planes_before_relaxing": "LiBr, LiBr at 2.7 Å", "on_the_relaxed_bare_face": "each element's outermost atom lies at a depth of 0.0 Å for Br and 0.2 Å for Li", "hse06_gap_eV": 6.13, "r2scan_rvv10_gap_without_spin_orbit_coupling_eV": 5.91, "spin_orbit_coupling_included": true, "bare_ionisation_energy_eV": 7.14, "bare_electron_affinity_eV": 1.01}, "film": {"formula": "NiSi2", "space_group": "Fm-3m", "lattice_lengths_A": [5.375, 5.375, 5.375], "face": "(110)", "cells_in_the_ending": 1, "outer_planes_before_relaxing": "NiSi₂, NiSi₂ at 1.9 Å", "on_the_relaxed_bare_face": "each element's outermost atom lies at a depth of 0.0 Å for Si and 0.1 Å for Ni", "note": "The lattice lengths are the unstrained crystal's, and the bare levels the strained film's.", "bare_work_function_eV": 4.63}, "fit": "3 cells of NiSi₂(110) on 4 of LiBr(100), with [001] along [001], in 59.2 Å² and 119 atoms; the film is strained by +1.2% and −4.5% in the plane and +1.4% along its normal", "values": {"electron_barrier_eV": 3.28, "hole_barrier_eV": 2.85, "work_of_separation_J_per_m2": 0.29, "shortest_distance_across_A": 3.18, "interface_dipole_eV": 0.34}, "standard_errors": {}, "definitions": {"electron_barrier_eV": "The substrate's conduction edge less the Fermi level.", "hole_barrier_eV": "The Fermi level less the substrate's valence edge.", "work_of_separation_J_per_m2": "The energy to part the interface into two relaxed slabs, with the film still strained.", "shortest_distance_across_A": "The shortest distance between an atom of the substrate and one of the film.", "interface_dipole_eV": "How far joining raises the film's levels against the substrate's, from where a common vacuum level puts them."}, "search": ["the learned potential PET-MAD, with D3's dispersion, relaxed 32 placings, and has a work of separation of 0.33 J/m² for this one", "LiBr ends, before relaxing and in one cell of its face, in LiBr, LiBr at 2.7 Å", "NiSi₂ ends, before relaxing and in one cell of its face, in NiSi₂, NiSi₂ at 1.9 Å"], "other_endings": [], "bonding": "shortest distance across 3.18 Å (Ni–Br, the film's atom first); contacts within 1.17 times their covalent radii and 0.7 Å of both atoms' shortest: none", "structure": {"cell_A": [[3.848, 3.848, 0.0], [-7.696, 7.696, 0.0], [0.0, 0.0, 44.8]], "symbols": "Li Br Li Br Li Br Li Br Li Br Li Br Li Br Li Br Li Br Li Br Li Br Li Br Li Br Li Br Li Br Li Br Li Br Li Br Li Br Li Br Li Br Li Br Li Br Li Br Li Br Li Br Li Br Li Br Ni Si Si Ni Si Si Ni Si Si Ni Si Si Ni Si Si Ni Si Si Ni Si Si Ni Si Si Ni Si Si Ni Si Si Ni Si Si Ni Si Si Ni Si Si Ni Si Si Ni Si Si Ni Si Si Ni Si Si Ni Si Si Ni Si Si Ni Si Si Ni Si Si", "substrate_atoms": 56, "positions_from_the_learned_potential_A": [[-3.85, 7.7, 7.0], [-1.92, 5.77, 6.76], [-1.91, 5.78, 9.48], [-3.85, 7.69, 9.56], [-3.85, 3.85, 12.24], [-1.92, 5.77, 12.24], [-1.92, 5.77, 14.96], [-3.85, 3.85, 14.96], [-3.85, 3.85, 17.68], [-1.92, 5.77, 17.68], [-1.92, 5.78, 20.4], [-3.88, 3.88, 20.39], [-3.82, 3.82, 22.97], [-1.91, 5.77, 23.09], [-7.69, 7.7, 7.0], [-1.92, 9.62, 6.76], [-5.76, 5.78, 9.48], [-3.85, 11.54, 9.56], [-3.85, 7.7, 12.24], [-5.77, 5.77, 12.24], [-5.77, 5.77, 14.96], [-3.85, 7.7, 14.96], [-3.85, 7.7, 17.68], [-5.77, 5.77, 17.68], [-5.76, 5.78, 20.28], [-3.85, 7.7, 20.44], [-3.84, 7.71, 23.0], [-5.74, 5.76, 23.45], [0.0, 3.85, 7.0], [-5.77, 9.62, 6.76], [-5.76, 9.63, 9.48], [0.0, 3.84, 9.56], [0.0, 0.0, 12.24], [1.92, 1.92, 12.24], [1.92, 1.92, 14.96], [0.0, 0.0, 14.96], [0.0, 0.0, 17.68], [1.92, 1.92, 17.68], [1.92, 1.94, 20.4], [-7.66, 7.67, 20.42], [-0.04, 0.06, 23.02], [1.92, 1.94, 23.11], [-3.85, 3.85, 7.0], [1.93, 5.77, 6.76], [-1.91, 1.93, 9.48], [0.0, 7.69, 9.56], [0.0, 3.85, 12.24], [-1.92, 1.92, 12.24], [1.92, 5.77, 14.96], [0.0, 3.85, 14.96], [0.0, 3.85, 17.68], [1.92, 5.77, 17.68], [-1.92, 1.93, 20.37], [0.0, 3.85, 20.35], [-0.01, 3.85, 22.92], [-1.93, 1.94, 23.04], [-3.03, 3.1, 37.93], [-3.26, 5.44, 38.03], [-1.51, 7.18, 38.04], [-2.38, 6.31, 35.96], [-0.11, 6.02, 36.12], [-2.09, 4.04, 36.12], [-3.03, 3.1, 34.14], [-3.33, 5.37, 34.15], [-1.44, 7.25, 34.15], [-2.38, 6.31, 32.25], [-0.11, 6.02, 32.25], [-2.09, 4.04, 32.25], [-3.03, 3.11, 30.35], [-3.32, 5.37, 30.35], [-1.45, 7.25, 30.35], [-2.39, 6.32, 28.52], [-0.11, 6.02, 28.38], [-2.09, 4.03, 28.38], [-3.03, 3.11, 26.55], [-3.23, 5.43, 26.47], [-1.51, 7.15, 26.46], [-5.59, 5.67, 37.93], [-5.82, 8.0, 38.03], [-4.08, 9.74, 38.04], [-4.95, 8.88, 35.96], [-2.68, 8.58, 36.12], [-4.66, 6.6, 36.12], [-5.59, 5.67, 34.14], [-5.89, 7.93, 34.15], [-4.01, 9.82, 34.15], [-4.95, 8.88, 32.25], [-2.67, 8.59, 32.25], [-4.66, 6.6, 32.25], [-5.59, 5.67, 30.32], [-5.89, 7.93, 30.35], [-4.01, 9.81, 30.35], [-4.94, 8.87, 28.53], [-2.66, 8.6, 28.33], [-4.67, 6.59, 28.33], [-5.59, 5.67, 26.45], [-5.83, 8.03, 26.47], [-4.1, 9.75, 26.47], [-0.46, 0.54, 37.93], [-0.69, 2.87, 38.03], [1.05, 4.61, 38.04], [0.18, 3.75, 35.96], [2.45, 3.45, 36.12], [0.47, 1.47, 36.12], [-0.46, 0.54, 34.14], [-0.76, 2.8, 34.15], [1.12, 4.69, 34.15], [0.18, 3.75, 32.25], [2.46, 3.46, 32.25], [0.47, 1.47, 32.25], [-0.46, 0.54, 30.35], [-0.76, 2.8, 30.35], [1.12, 4.69, 30.35], [0.18, 3.75, 28.52], [2.45, 3.45, 28.39], [0.47, 1.47, 28.38], [-0.45, 0.53, 26.56], [-0.69, 2.86, 26.46], [1.06, 4.62, 26.45]], "relaxed_positions_A": [[-3.85, 7.7, 7.0], [-1.92, 5.77, 6.76], [-1.91, 5.78, 9.48], [-3.85, 7.69, 9.56], [-3.85, 3.85, 12.24], [-1.92, 5.77, 12.24], [-1.92, 5.77, 14.96], [-3.85, 3.85, 14.96], [-3.85, 3.85, 17.68], [-1.92, 5.77, 17.68], [-1.92, 5.77, 20.42], [-3.86, 3.87, 20.38], [-3.83, 3.83, 22.98], [-1.91, 5.76, 23.07], [-7.69, 7.7, 7.0], [-1.92, 9.62, 6.76], [-5.76, 5.78, 9.48], [-3.85, 11.54, 9.56], [-3.85, 7.7, 12.24], [-5.77, 5.77, 12.24], [-5.77, 5.77, 14.96], [-3.85, 7.7, 14.96], [-3.85, 7.7, 17.68], [-5.77, 5.77, 17.68], [-5.77, 5.77, 20.4], [-3.85, 7.7, 20.41], [-3.84, 7.7, 23.02], [-5.75, 5.76, 23.32], [0.0, 3.85, 7.0], [-5.77, 9.62, 6.76], [-5.76, 9.63, 9.48], [0.0, 3.84, 9.56], [0.0, 0.0, 12.24], [1.92, 1.92, 12.24], [1.92, 1.92, 14.96], [0.0, 0.0, 14.96], [0.0, 0.0, 17.68], [1.92, 1.92, 17.68], [1.92, 1.93, 20.43], [-7.67, 7.67, 20.4], [-0.02, 0.03, 23.02], [1.92, 1.94, 23.1], [-3.85, 3.85, 7.0], [1.93, 5.77, 6.76], [-1.91, 1.93, 9.48], [0.0, 7.69, 9.56], [0.0, 3.85, 12.24], [-1.92, 1.92, 12.24], [1.92, 5.77, 14.96], [0.0, 3.85, 14.96], [0.0, 3.85, 17.68], [1.92, 5.77, 17.68], [-1.92, 1.92, 20.41], [0.01, 3.85, 20.36], [0.0, 3.85, 22.98], [-1.93, 1.93, 23.07], [-3.03, 3.1, 37.98], [-3.26, 5.44, 38.08], [-1.52, 7.18, 38.09], [-2.39, 6.31, 36.01], [-0.12, 6.01, 36.17], [-2.09, 4.04, 36.17], [-3.03, 3.1, 34.2], [-3.33, 5.37, 34.2], [-1.45, 7.25, 34.2], [-2.39, 6.31, 32.3], [-0.11, 6.02, 32.3], [-2.1, 4.03, 32.3], [-3.03, 3.1, 30.38], [-3.32, 5.38, 30.38], [-1.46, 7.24, 30.38], [-2.39, 6.31, 28.54], [-0.11, 6.02, 28.4], [-2.1, 4.03, 28.4], [-3.03, 3.11, 26.57], [-3.24, 5.44, 26.49], [-1.51, 7.16, 26.49], [-5.6, 5.67, 37.98], [-5.82, 8.0, 38.08], [-4.08, 9.74, 38.09], [-4.95, 8.87, 36.01], [-2.68, 8.58, 36.17], [-4.66, 6.6, 36.17], [-5.59, 5.67, 34.2], [-5.9, 7.93, 34.2], [-4.01, 9.82, 34.2], [-4.95, 8.88, 32.3], [-2.68, 8.59, 32.3], [-4.66, 6.6, 32.3], [-5.59, 5.67, 30.36], [-5.88, 7.94, 30.38], [-4.02, 9.81, 30.38], [-4.95, 8.87, 28.54], [-2.67, 8.6, 28.36], [-4.67, 6.59, 28.36], [-5.59, 5.67, 26.49], [-5.83, 8.03, 26.48], [-4.1, 9.75, 26.48], [-0.47, 0.54, 37.98], [-0.69, 2.87, 38.08], [1.05, 4.61, 38.09], [0.18, 3.74, 36.01], [2.45, 3.45, 36.17], [0.47, 1.47, 36.17], [-0.46, 0.54, 34.2], [-0.76, 2.8, 34.2], [1.12, 4.69, 34.2], [0.18, 3.75, 32.3], [2.45, 3.46, 32.3], [0.47, 1.47, 32.3], [-0.46, 0.54, 30.39], [-0.76, 2.81, 30.38], [1.11, 4.68, 30.38], [0.18, 3.75, 28.53], [2.46, 3.46, 28.4], [0.47, 1.47, 28.4], [-0.46, 0.53, 26.57], [-0.69, 2.87, 26.47], [1.05, 4.61, 26.47]], "largest_force_eV_per_A": 0.042}, "run_times": ["structure search with the learned potential PET-MAD and D3 (119 atoms): 269 s on 16 vCPUs (AMD EPYC).", "r²SCAN+rVV10 potentials and edges of a bulk crystal in our DFT code (2 atoms): 5 s on 16 vCPUs (AMD EPYC).", "HSE06 band edges of a bulk crystal in our DFT code (2 atoms): 5 s on 16 vCPUs (AMD EPYC).", "r²SCAN+rVV10 relaxation of a slab in our DFT code, 3 runs (56 to 119 atoms): 45 to 179 s each on 16 vCPUs (AMD EPYC, Intel Xeon).", "r²SCAN+rVV10 single point of a slab in our DFT code, 3 runs (56 to 119 atoms): 30 to 145 s each on 16 vCPUs (AMD EPYC)."]}